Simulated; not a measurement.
{"property": "segregation of a dopant, solute or vacancy to a planar fault", "host": "W", "host_structure": "bcc", "fault": "top of the slip by 1/2[1 1 -1] on (1 1 2)", "guest": "Sb on a site of W", "series": ["Guests on sites of W at the top of the slip by 1/2[1 1 -1] on (1 1 2) in bcc W"], "definition": "A segregation energy is that of the cell with the guest at a site, less that with it at the reference, 11.1 Å from the fault's middle. A negative one means that the fault binds the guest. The crystal has slipped by 0.43 of the vector, where its energy is highest, so a negative one lowers the barrier to slip.", "method": "r²SCAN, with plane waves and PAW, in a fixed periodic cell of 102 sites, in which the faults lie 22 Å apart and the guest 9.0 Å from its images. The learned potential PET-MAD, which knows no charge, relaxed 15 starts, with the guest or its neighbours pushed off each site. r²SCAN relaxed every atom, from each ideal site, keeping each start's symmetry, with each atomic plane's centre held sideways. The plane waves faded out smoothly about a cutoff of 330 eV, with Gaussian smearing of 0.2 eV, and energies are taken to zero width. It was relaxed on 4×4×1 k-points, and its energy is on 7×7×2. The DFT code's search for lower electronic states ran on each final structure, on the coarser mesh, and included magnetic ones. PBEsol and RPBE repeated the main sites as single points on r²SCAN's structures, at 330 and 330 eV. The structures were scaled by 0.995 for PBEsol and 1.009 for RPBE, which brings the pure host to that functional's own volume. There is no spin–orbit coupling, and no vibration or temperature. Neighbours are listed out to 3.35 Å, or to 1.22 times the nearest one's distance if that is more.", "known_errors": "These segregation energies haven't been checked against measurements. Wider or longer cells, or denser k-meshes, moved the energies of ten substitutional solutes in nonmagnetic elemental metals by 0.005 eV (5%) on average, and at most by 0.02. Larger cells weren't tried in compounds. A search with three times the starts and no symmetry changed one of 13 cases drawn at random, none of them an interstitial, by over 0.01 eV. That was Ni in TiN, by 0.06, which can leave its site in several directions. A metal's expansion is an estimate, corrected by the finer mesh's stress and a guessed stiffness, and can differ by 0.05 Å from its relaxed structure's.", "segregation_energy_on_the_site_nearest_the_fault's_middle_eV": {"r2SCAN": -1.377, "PBEsol": -1.328, "RPBE": -1.303}, "agreement": "The methods agree on the sign. They span 0.074, or 6% of their mean size.", "sites": [{"height_ang": -0.75, "segregation_energy_eV": {"r2SCAN": -1.377, "PBEsol": -1.328, "RPBE": -1.303}, "r2SCAN": {"without_the_guest": {"neighbours_ang": "2 W at 2.713, 5 W at 2.743, 1 W at 2.869, 3 W at 3.168", "bader_charge_e": -0.03}, "neighbours_ang": "2 W at 2.752, 3 W at 2.769, 1 W at 2.846, 1 W at 2.886, 1 W at 2.918, 2 W at 3.155, 1 W at 3.185", "move_off_the_site_ang": 0.02, "bader_charge_e": -0.38, "segregation_on_the_coarser_mesh_eV": -1.398}}, {"height_ang": -2.04, "segregation_energy_eV": {"r2SCAN": -0.52, "PBEsol": -0.486, "RPBE": -0.479}, "r2SCAN": {"without_the_guest": {"neighbours_ang": "1 W at 2.736, 4 W at 2.743, 2 W at 2.747, 1 W at 2.869, 1 W at 3.162, 4 W at 3.169", "bader_charge_e": 0.03}, "neighbours_ang": "2 W at 2.796, 1 W at 2.813, 3 W at 2.823, 2 W at 2.844, 2 W at 3.139, 3 W at 3.211", "move_off_the_site_ang": 0.08, "bader_charge_e": -0.36, "segregation_on_the_coarser_mesh_eV": -0.57}}, {"height_ang": -3.34, "segregation_energy_eV": {"r2SCAN": 0.082}, "r2SCAN": {"without_the_guest": {"neighbours_ang": "1 W at 2.732, 2 W at 2.738, 5 W at 2.745, 1 W at 3.158, 2 W at 3.163, 3 W at 3.170", "bader_charge_e": 0.01}, "neighbours_ang": "1 W at 2.782, 4 W at 2.803, 3 W at 2.807, 4 W at 3.166, 2 W at 3.174", "move_off_the_site_ang": 0.01, "bader_charge_e": -0.35, "segregation_on_the_coarser_mesh_eV": 0.035}}, {"height_ang": -9.8, "segregation_energy_eV": {"r2SCAN": 0.013}, "r2SCAN": {"without_the_guest": {"neighbours_ang": "8 W at 2.744, 6 W at 3.169", "bader_charge_e": 0.0}, "neighbours_ang": "7 W at 2.802, 1 W at 2.806, 5 W at 3.171, 1 W at 3.178", "move_off_the_site_ang": 0.0, "bader_charge_e": -0.35, "segregation_on_the_coarser_mesh_eV": -0.016}}, {"height_ang": -11.09, "role": "the reference", "stands_at_eV": 0.0, "r2SCAN": {"without_the_guest": {"neighbours_ang": "8 W at 2.744, 6 W at 3.169", "bader_charge_e": 0.0}, "neighbours_ang": "8 W at 2.803, 6 W at 3.172", "move_off_the_site_ang": 0.0, "bader_charge_e": -0.35}}], "relaxation_volume_at_the_reference_from_the_cell's_pressure_r2SCAN_ang3": 3.2, "clean_fault_r2SCAN": {"energy_mJ_per_m2": 2019, "expansion_along_the_normal_ang": 0.19, "volume_for_each_site_ang3": 16.05}, "perfect_crystal_r2SCAN": {"space_group": "Im-3m (229)", "unstrained_cell_to_which_the_indices_refer": {"a_ang": 3.169, "b_ang": 3.169, "c_ang": 3.169, "alpha": 90.0, "beta": 90.0, "gamma": 90.0}, "bulk_modulus_at_fixed_shape_and_sites_GPa": 319}, "structures_r2SCAN": {"about": "The atoms are those nearest the guest, in Å from it, with z along the fault's normal.", "cell_ang": [[0.0, -8.963, 0.0], [8.233, 4.482, 0.0], [0.65, -2.241, 22.181]], "at_a_height_of_-0.75_ang": ["Sb 0.000 0.000 0.000", "W -0.313 2.280 1.507", "W -0.310 -2.282 1.507", "W 0.916 0.000 -2.613", "W -0.936 2.261 -1.296", "W -0.940 -2.260 -1.296", "W 0.633 0.000 2.774", "W 2.886 0.000 -0.010", "W -2.918 0.002 -0.005", "W 1.819 -2.231 -1.289", "W 1.823 2.233 -1.287", "W -1.858 0.001 -2.586", "W -2.132 0.000 2.821", "W 2.487 -2.272 1.515", "W 2.485 2.277 1.516", "W -3.017 -2.255 1.509", "W -3.022 2.258 1.508", "W 3.367 0.002 2.773", "W -0.018 -2.241 -3.879", "W -0.018 2.244 -3.879", "W -0.013 -4.482 -0.034", "W 3.663 0.000 -2.601", "W -3.678 -2.230 -1.298", "W -3.677 2.232 -1.298", "W -1.196 -2.241 4.093", "W -1.196 2.244 4.092", "W 1.549 2.246 4.090", "W 1.550 -2.244 4.091"], "at_the_reference": ["Sb 0.000 0.000 0.000", "W 2.802 0.000 0.000", "W -2.802 0.000 0.000", "W 0.929 -2.291 1.322", "W 0.929 0.000 -2.644", "W -0.929 0.000 2.644", "W -0.929 2.291 -1.322", "W 0.929 2.290 1.322", "W -0.929 -2.290 -1.322", "W 1.838 2.235 -1.295", "W -1.838 -2.235 1.295", "W 1.837 -2.236 -1.295", "W -1.837 2.236 1.295", "W 1.833 0.000 2.592", "W -1.833 0.000 -2.592", "W 3.653 -2.241 1.303", "W -3.653 2.241 -1.303", "W 3.653 2.241 1.303", "W -3.653 -2.241 -1.303", "W 0.000 4.482 0.000", "W -3.667 0.000 2.597", "W 3.667 0.000 -2.597", "W -0.001 -2.249 -3.892", "W 0.001 2.249 3.892", "W 0.000 2.248 -3.892", "W 0.000 -2.248 3.892"]}, "run_times": ["r²SCAN relaxation of the perfect crystal, in the DFT code (1 atoms): 11 s on 8 vCPUs (AMD EPYC).", "r²SCAN single points of the perfect crystal, in the DFT code (17 atoms): 306 s on 8 vCPUs (AMD EPYC).", "r²SCAN relaxations and single points along a slip, in the DFT code, 2 runs (17 atoms): 165 to 1,400 s each on 16 vCPUs (AMD EPYC).", "a search of a guest's sites and forms on the learned potential PET-MAD (102 atoms): 43 s on 16 vCPUs (Intel Xeon).", "r²SCAN runs of the wide cell without a guest, in the DFT code, 2 runs (102 atoms): 347 to 457 s each on 16 vCPUs (AMD EPYC, Intel Xeon).", "r²SCAN relaxation and single point of a guest at one site, in the DFT code, 5 runs (102 atoms): 1,292 to 3,566 s each on 16 vCPUs (Intel Xeon, Intel Xeon 6975P-C).", "PBEsol search for the perfect crystal's volume, in the DFT code (1 atoms): 5 s on 8 vCPUs (AMD EPYC).", "PBEsol single points on r²SCAN's structures, in the DFT code, 3 runs (102 atoms): 452 to 736 s each on 16 vCPUs (AMD EPYC, Intel Xeon).", "RPBE search for the perfect crystal's volume, in the DFT code (1 atoms): 5 s on 8 vCPUs (AMD EPYC).", "RPBE single points on r²SCAN's structures, in the DFT code, 3 runs (102 atoms): 558 to 1,425 s each on 16 vCPUs (Intel Xeon, Intel Xeon 6975P-C, Intel Xeon Platinum 8259CL)."]}